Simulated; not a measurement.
{"formula": "LuPu2O6", "space_group": "Immm", "property": "orbital make-up of the electronic states", "method": {"name": "r²SCAN+U (U = 1 eV on Pu), with Löwdin's projections of the states", "program": "dft", "known_error": "We haven't tested it with a U on an f shell, and without a U another choice of orbitals often changes a share by 10 to 60% of itself, and typically moves a centre by 0.1 eV, or by 0.3 for an early metal's d and 0.7 for a metal's p."}, "notes": ["The DFT code projects the states on free atoms' orbitals, made orthogonal by Löwdin's method, and our own script averages over energy, so counts and shares are approximate.", "A shell's centre is the mean energy of the middle 80% of its filled states, over all its element's atoms, and its marks are the means around their 10% and 90% points. Its count includes its share of the bonds, so a formally empty shell has one too.", "What a shell has below the lowest energy that is counted, as in the 2s bands of N, O and F, is left out, so its count can be short.", "Energies are from the Fermi level, and states are counted down to −12 eV. A shell may have gaps between its marks, so its centre is a mean and needn't be a level. Weight in a distant band can pull a mark far out, and the centre too.", "The U lowers the filled states of the shell that it acts on and raises the empty ones, so these figures depend on its size.", "In reality the 5f states of Pu are much changed by spin–orbit coupling and by correlation, which are left out, so their figures are only a rough guide.", "Densities of states are of both spins, and are converged to about 5%, except beside narrow peaks and in dips. Those at the Fermi level are averaged over about 0.1 eV, so beside a steep edge they take in its tail.", "The rest of the states lies in shells that aren't named, such as most elements' outer s, or in no orbital, as between the atoms. Most metals' empty p shells aren't projected on, so their neighbours' counts and shares take in part of that weight.", "The d shells of Lu and Pu are wide enough to take in part of the neighbours' states, so their weight in the filled states and at the Fermi level can be too high.", "r²SCAN puts Lu's filled 4f levels too high, so their centre is too shallow.", "These states are calculated without spin–orbit coupling, which would split Lu 4f.", "The remaining notes are on the crystal's structure and ground state.", "r²SCAN+U can choose the wrong magnetic order, or give one to a crystal that really has none."], "caution": "The crystal's structure or ground state is in some doubt; see the notes after the results.", "values": {"filled_shells": {"Lu 5d": {"electrons_per_atom": 1.1, "centre_eV": -3.72, "lower_mark_eV": -5.0, "upper_mark_eV": -1.8}, "Lu 4f": {"electrons_per_atom": 14.0, "centre_eV": -2.76, "lower_mark_eV": -3.1, "upper_mark_eV": -2.2}, "Pu 6d": {"electrons_per_atom": 1.4, "centre_eV": -4.23, "lower_mark_eV": -5.2, "upper_mark_eV": -2.3}, "Pu 5f": {"electrons_per_atom": 4.7, "centre_eV": -1.94, "lower_mark_eV": -3.8, "upper_mark_eV": -0.8}, "O 2p": {"electrons_per_atom": 4.7, "centre_eV": -3.12, "lower_mark_eV": -4.8, "upper_mark_eV": -1.4}}, "states_at_the_fermi_level_per_eV_per_atom": 0.12, "mean_states_per_eV_per_atom_in_ranges_from_the_fermi_level": {"−1.5 to 0 eV": 0.55, "−0.3 to 0 eV": 0.13, "0 to 0.3 eV": 0.24, "0 to 1.5 eV": 0.27}, "shares_at_the_fermi_level_percent": {"Pu 5f": 59, "O 2p": 35, "Pu 6d": 1, "Lu 5d": 1, "the rest": 4}, "states_at_the_fermi_level_per_eV_per_atom_of_its_element": {"Lu 5d": 0.011, "Lu 4f": 0.003, "Pu 6d": 0.006, "Pu 5f": 0.32, "O 2p": 0.063}}, "structure": {"cell": {"a": 3.809, "b": 5.314, "c": 11.155}, "sites": [["Lu", "2a", 0, 0, 0], ["Pu", "4i", 0, 0, 0.3344], ["O", "4h", 0, 0.2461, 0.5], ["O", "8l", 0, 0.2529, 0.1686]], "relaxed_in": "r²SCAN+U (U = 1 eV on Pu)", "starting_structure": "a guess, made by putting other elements into another crystal's structure, and relaxing or resizing it with learned potentials"}, "ground_state": {"method": "r²SCAN+U", "program": "dft", "energy_above_hull_meV_per_atom": 3, "magnetic_order": "ferromagnetic"}, "notes_on_the_results": {"notes": ["Within 1.5 eV of the Fermi level the density of states, per eV and atom and averaged over about 0.1 eV, is highest (1.62) at the lower end of that range. Within 1.5 eV of the Fermi level it is lowest (0.025) at +0.75 eV.", "The remaining notes are on the crystal's structure and ground state.", "The ground state's moments on plutonium are the spins alone, without the orbital moments that spin–orbit coupling brings. The real moments on plutonium, and their order, may be quite different, or they may vanish.", "An order of the f orbitals strains the crystal by up to 1.0% and shifts atoms by up to 0.01 Å, which is averaged out in the structure that is given.", "The electrons with a U may settle in several states, and this is the lowest that a search found in this cell.", "The crystal comes out as a metal with its U, which suits insulators: a U favours moments, and an order of charges or orbitals that would open a gap can be missed."]}, "run_times": {"this_property": ["r²SCAN+U single point with density of states (9 atoms, 800 k-points, 4,536-point k-mesh for the density of states, spin-polarised): 3.2 min on 16 vCPUs (Intel Xeon)."]}}